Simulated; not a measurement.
{"formula": "Ba2Ir4Sn5", "space_group": "Cmcm", "property": "Bader charges", "method": {"name": "r²SCAN, with Bader's analysis of the density", "program": "our DFT code", "known_error": "In our tests on over 100 crystals, our DFT code's and VASP's mean charges of an element differed by 0.01 e in the median, and by about 0.3 e at most, in perchlorates, where our DFT code's match a calculation with all the electrons."}, "notes": ["Sites are numbered by element in the order of the structure's list, and are given only where an element's atoms differ by 0.05 e or more.", "A Bader charge is not an oxidation state: in a salt it's usually smaller, and in an alloy it also counts how the atoms share the space.", "Our own script averages the atoms' charges, and gives any maximum of the density on a bond between two like atoms of a non-metal or metalloid to those atoms.", "The values leave out spin–orbit coupling.", "The remaining notes are on the crystal's structure and ground state.", "In an intermetallic compound, boride, carbide or silicide of a transition metal, the gap in r²SCAN can be too wide as well as too narrow."], "caution": "The crystal's structure or ground state is in some doubt; see the notes after the results.", "values": {"mean_charges_e": {"Ba": 1.28, "Ir": -1.14, "Sn": 0.4}, "charges_of_unlike_sites_e": {"Sn1": 0.45, "Sn2": 0.36, "Sn3": 0.42}, "mean_basin_volumes_Å3": {"Ba": 27.6, "Ir": 25.0, "Sn": 22.6}}, "structure": {"cell": {"a": 12.046, "b": 7.206, "c": 12.353}, "sites": [["Ba", "8e", 0.202, 0, 0], ["Ir", "8f", 0, 0.3085, 0.1395], ["Ir", "8g", 0.1171, 0.646, 0.25], ["Sn", "4c", 0, 0.9798, 0.25], ["Sn", "8f", 0, 0.3342, 0.5695], ["Sn", "8g", 0.1939, 0.304, 0.25]], "relaxed_in": "r²SCAN", "starting_structure": "a guess, made by putting other elements into another crystal's structure, and relaxing or resizing it with learned potentials"}, "ground_state": {"method": "r²SCAN", "program": "our DFT code", "energy_above_hull_meV_per_atom": 0, "magnetic_order": "none"}, "notes_on_the_results": {"notes": ["The remaining notes are on the crystal's structure and ground state.", "The ground state's band edges weren't searched for again with spin–orbit coupling, so its gap with that may be too wide."]}, "run_times": {"this_property": ["Our DFT code, r²SCAN single point with Bader charges (22 atoms, 81 k-points): 40 s on 16 vCPUs (Intel Xeon)."]}}